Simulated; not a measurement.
{"formula": "Hf4Rh5Pt", "space_group": "C2/m", "property": "orbital make-up of the electronic states", "method": {"name": "r²SCAN, with Löwdin's projections of the states", "program": "our DFT code", "known_error": "In our tests on 61 crystals, our DFT code and VASP agreed within 0.05 eV on a centre and 1 point on a share nine times in ten, but another choice of orbitals often changes a share by 10 to 60% of itself, and typically moves a centre by 0.1 eV, or by 0.3 for an early metal's d and 0.7 for a metal's p."}, "notes": ["Our DFT code projects the states on free atoms' orbitals, made orthogonal by Löwdin's method, and our own script averages over energy, so counts and shares are approximate.", "A shell's centre is the mean energy of the middle 80% of its filled states, over all its element's atoms, and its marks are the means around their 10% and 90% points. Its count includes its share of the bonds, so a formally empty shell has one too.", "Energies are from the Fermi level, and states are counted down to −12 eV, or −17 for Hf 5d. A shell may have gaps between its marks, so its centre is a mean and needn't be a level. Weight in a distant band can pull a mark far out, and the centre too.", "Densities of states are of both spins, and are converged to about 5%, except beside narrow peaks and in dips. Those at the Fermi level are averaged over about 0.1 eV, so beside a steep edge they take in its tail.", "The rest of the states lies in shells that aren't named, such as most elements' outer s, or in no orbital, as between the atoms. Most metals' empty p shells aren't projected on, so their neighbours' counts and shares take in part of that weight.", "These states are calculated without spin–orbit coupling, which would split Hf 5d and Pt 5d."], "structure": {"cell": {"a": 14.745, "b": 4.27, "c": 5.575, "beta": 109.79}, "sites": [["Hf", "4i", 0.1988, 0, 0.6272], ["Hf", "4i", 0.4161, 0, 0.1499], ["Rh", "2a", 0, 0, 0], ["Rh", "4i", 0.2057, 0, 0.12], ["Rh", "4i", 0.3861, 0, 0.6435], ["Pt", "2c", 0, 0, 0.5]], "relaxed_in": "r²SCAN", "starting_structure": "a guess, made by putting other elements into another crystal's structure, and relaxing or resizing it with learned potentials"}, "values": {"filled_shells": {"Hf 5d": {"electrons_per_atom": 2.8, "centre_eV": -3.39, "lower_mark_eV": -5.4, "upper_mark_eV": -1.0}, "Rh 4d": {"electrons_per_atom": 8.3, "centre_eV": -3.09, "lower_mark_eV": -4.9, "upper_mark_eV": -1.4}, "Pt 5d": {"electrons_per_atom": 8.9, "centre_eV": -4.2, "lower_mark_eV": -5.5, "upper_mark_eV": -2.0}}, "states_at_the_fermi_level_per_eV_per_atom": 0.32, "mean_states_per_eV_per_atom_in_ranges_from_the_fermi_level": {"−1.5 to 0 eV": 0.53, "−0.3 to 0 eV": 0.34, "0 to 0.3 eV": 0.33, "0 to 1.5 eV": 0.72}, "shares_at_the_fermi_level_percent": {"Rh 4d": 41, "Hf 5d": 35, "Pt 5d": 4, "the rest": 20}, "states_at_the_fermi_level_per_eV_per_atom_of_its_element": {"Hf 5d": 0.28, "Rh 4d": 0.26, "Pt 5d": 0.14}}, "ground_state": {"method": "r²SCAN", "program": "our DFT code", "energy_above_hull_meV_per_atom": 13, "magnetic_order": "none"}, "notes_on_the_results": {"notes": ["Within 1.5 eV of the Fermi level the density of states, per eV and atom and averaged over about 0.1 eV, is highest (0.99) at the upper end of that range. Within 1.5 eV of the Fermi level it is lowest (0.32) at +0.10 eV."]}, "run_times": {"this_property": ["Our DFT code, r²SCAN single point with density of states (10 atoms, 567 k-points, 3,328-point k-mesh for the density of states): 55 s on 16 vCPUs (AMD EPYC)."]}}